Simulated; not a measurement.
{"material": "Pnma MoO₃(100) on P-4m2 Ga₂AsP(100) [zincblende (110)]", "family": "junctions of semiconductors and insulators", "design": {"substrate": "Ga2AsP", "film": "MoO3", "fit": 1}, "method": "One abrupt interface between two stoichiometric slabs in vacuum, at 0 K, with the film strained to the substrate. Indices are on the axes of each space group's standard setting. Each crystal was relaxed beforehand in r²SCAN+rVV10 in VASP. The learned potential PET-MAD ranked its faces and endings, and with D3 chose the arrangement, and but for magnetic metals and some other magnets set the film's thinning and inner displacements and each slab's far face, which DFT holds as they are. r²SCAN+rVV10 in our DFT code (PAW, 480 eV, dipole correction) relaxed up to 6 Å on each side of the interface, and the same atoms of each slab alone, for up to three pairs of endings. The values are those of the pair with the highest work of separation less the cost of its two cuts, which is the potential's less what the bare slabs gain in DFT. Band edges are those of the unstrained bulk crystals in HSE06, plus any spin–orbit shift from r²SCAN in VASP, lined up by the atoms' potentials in each slab's middle, and followed to the interface along any field there.", "check_against_measurements": {"summary": "The valence offsets were compared with published measurements on 103 pairs, whatever face was measured, and the conduction offsets on 40, many of them derived from measured gaps. They were 0.91 and 0.93 eV off (root mean square). Half of the valence offsets were within 0.38 eV, but 19 missed by over 1 eV, and the worst by 3.9 eV. Sorted afterwards, those with a face that is said to be made neutral by a partly filled plane, or with a warning of a field, did no better than predicting no change, and those with a gap of over 6 eV were about 1.2 eV off. The work and the dipole are unchecked. About a fifth of the library was added after this comparison: most of its magnets, ordered alloys and semimetals, every crystal of over 24 atoms, and those with Pr, Nd or a noble gas.", "properties": {"valence offset": {"bar": "missed, with a mean error in a change of 0.92 eV, against a bar of 0.35 and 1.76 for predicting no change", "least_change_taken_as_resolved": "0.95 eV"}, "conduction offset": {"bar": "missed, with a mean error in a change of 0.70 eV, against a bar of 0.35 and 1.42 for predicting no change", "least_change_taken_as_resolved": "0.95 eV"}}}, "warnings": ["Under this face, Ga₂AsP's ordered cell has planes with unlike shares of As and P, where a random alloy's are alike. So its bare levels and the values belong to this ordering and ending, and needn't be the alloy's.", "Ga₂AsP is a small ordered cell, which stands for a crystal whose mixed atoms are usually disordered. Its gap and band edges may differ from a random one's by a few tenths of an eV.", "Nothing tests how far the two crystals would react in time, or whether this interface could be grown. Other faces, endings or oxygen contents can give very different values."], "caution": "Some of these results are doubtful; see the notes after them.", "substrate": {"formula": "Ga2AsP", "space_group": "P-4m2", "lattice_lengths_A": [3.912, 3.912, 5.561], "face": "(100)", "cells_in_the_ending": 1, "outer_planes_before_relaxing": "GaP, GaAs at 2.0 Å", "on_the_relaxed_bare_face": "each element's outermost atom lies at a depth of 0.0 Å for P, 0.5 Å for Ga and 2.1 Å for As", "hse06_gap_eV": 1.76, "r2scan_rvv10_gap_without_spin_orbit_coupling_eV": 1.45, "spin_orbit_coupling_included": true, "bare_ionisation_energy_eV": 5.4, "bare_electron_affinity_eV": 3.64}, "film": {"formula": "MoO3", "space_group": "Pnma", "lattice_lengths_A": [13.616, 3.687, 3.901], "face": "(100)", "cells_in_the_ending": 1, "outer_planes_before_relaxing": "O, MoO at 1.8 Å, O at 2.2 Å", "on_the_relaxed_bare_face": "each element's outermost atom lies at a depth of 0.0 Å for O and 1.7 Å for Mo", "note": "The lattice lengths are the unstrained crystal's, and the bare levels the strained film's.", "hse06_gap_eV": 3.2, "r2scan_rvv10_gap_without_spin_orbit_coupling_eV": 2.25, "spin_orbit_coupling_included": true, "bare_ionisation_energy_eV": 9.52, "bare_electron_affinity_eV": 6.32}, "fit": "3 cells of MoO₃(100) on 2 of Ga₂AsP(100), with [001] along [010], in 43.5 Å² and 120 atoms; the film is strained by +0.6% and +0.3% in the plane and −0.4% along its normal", "values": {"valence_offset_eV": -2.97, "conduction_offset_eV": -1.53, "work_of_separation_J_per_m2": 0.48, "shortest_distance_across_A": 1.98, "interface_dipole_eV": 1.15, "alignment": "staggered (type II), with the lower conduction edge in MoO₃ and the higher valence edge in Ga₂AsP"}, "standard_errors": {"valence_offset_eV": 0.2, "conduction_offset_eV": 0.2, "interface_dipole_eV": 0.2}, "definitions": {"valence_offset_eV": "The film's valence edge less the substrate's.", "conduction_offset_eV": "The film's conduction edge less the substrate's.", "work_of_separation_J_per_m2": "The energy to part the interface into two relaxed slabs, with the film still strained.", "shortest_distance_across_A": "The shortest distance between an atom of the substrate and one of the film.", "interface_dipole_eV": "How far joining raises the film's levels against the substrate's, from where a common vacuum level puts them.", "standard_errors": "Rough allowances for tied endings, a field in a slab, charge in r²SCAN's bands or a semimetal's gap on the k-mesh. They aren't statistical, and leave out the method's own error."}, "search": ["the learned potential PET-MAD, with D3's dispersion, relaxed 32 placings of 2 pairs of endings, and has a work of separation of 0.56 J/m² for this one", "Ga₂AsP ends, before relaxing and in one cell of its face, in GaP, GaAs at 2.0 Å", "MoO₃ ends, before relaxing and in one cell of its face, in O, MoO at 1.8 Å, O at 2.2 Å", "Ga₂AsP's indices are on its ordered cell's axes, and its (100) is the (110) face of its parent zincblende"], "other_endings": ["in the same DFT with Ga₂AsP ending in GaAs, GaP at 2.0 Å, which ranks 0.10 J/m² behind: valence offset −2.93 eV, conduction offset −1.48 eV, dipole +1.21 eV and work of separation 0.38 J/m², with a bare ionisation energy of 5.39 eV for Ga₂AsP and O–Ga nearest across (its joined cell's furthest atom, of Ga, moved 0.54 Å; less sure, for charge in r²SCAN's own bands)"], "bonding": "shortest distance across 1.98 Å (O–Ga, the film's atom first); contacts within 1.17 times their covalent radii and 0.7 Å of both atoms' shortest: O–Ga 4.6 per nm² at 1.98–1.99 Å", "structure": {"cell_A": [[3.912, 0.0, 0.0], [0.0, 11.122, 0.0], [0.0, 0.0, 57.6]], "symbols": "Ga As Ga P Ga As Ga P Ga As Ga P Ga As Ga P Ga As Ga P Ga As Ga P Ga As Ga P Ga As Ga P Ga As Ga P Ga As Ga P Ga As Ga P Ga As Ga P O Mo O O O O Mo O O Mo O O O O Mo O O Mo O O O O Mo O O Mo O O O O Mo O O Mo O O O O Mo O O Mo O O O O Mo O O Mo O O O O Mo O O Mo O O O O Mo O O Mo O O O O Mo O", "substrate_atoms": 48, "positions_from_the_learned_potential_A": [[1.96, 4.55, 7.88], [0.0, 0.17, 7.15], [0.01, 1.43, 9.27], [1.96, 2.78, 9.42], [1.96, 4.15, 11.37], [0.0, 0.04, 11.31], [0.0, 1.44, 13.3], [1.96, 2.78, 13.3], [1.96, 4.12, 15.25], [0.0, 0.0, 15.25], [0.0, 1.44, 17.21], [1.96, 2.78, 17.21], [1.96, 4.12, 19.16], [0.0, 0.0, 19.16], [0.0, 1.44, 21.12], [1.96, 2.78, 21.12], [1.96, 4.12, 23.08], [0.0, 0.0, 23.08], [3.91, 1.5, 25.02], [1.95, 2.85, 25.05], [1.95, 4.08, 27.16], [3.91, 11.08, 26.85], [3.9, 1.43, 28.76], [1.94, 2.66, 29.0], [1.96, 10.11, 7.88], [0.0, 5.73, 7.15], [0.01, 7.0, 9.27], [1.96, 8.34, 9.42], [1.96, 9.71, 11.37], [0.0, 5.6, 11.31], [0.0, 7.0, 13.3], [1.96, 8.34, 13.3], [1.96, 9.68, 15.25], [0.0, 5.56, 15.25], [0.0, 7.0, 17.21], [1.96, 8.34, 17.21], [1.96, 9.68, 19.16], [0.0, 5.56, 19.16], [0.0, 7.0, 21.12], [1.96, 8.34, 21.12], [1.96, 9.68, 23.08], [0.0, 5.56, 23.08], [3.91, 6.92, 25.11], [1.95, 8.28, 24.97], [1.95, 9.67, 26.87], [3.9, 5.56, 27.16], [0.0, 7.45, 28.79], [1.96, 8.69, 28.93], [0.19, 1.99, 50.45], [0.37, 1.99, 48.79], [2.1, 1.99, 48.58], [0.07, 3.84, 48.26], [0.08, 1.99, 46.43], [1.97, 3.84, 46.14], [3.7, 3.85, 45.92], [3.86, 3.85, 44.25], [1.91, 1.99, 43.66], [1.74, 1.99, 42.0], [0.01, 1.96, 41.78], [2.04, 3.83, 41.48], [2.04, 1.98, 39.66], [0.15, 3.87, 39.36], [2.34, 3.82, 39.14], [2.17, 3.81, 37.47], [0.22, 1.96, 36.88], [0.37, 1.93, 35.22], [2.11, 1.92, 34.96], [0.1, 3.78, 34.68], [0.08, 1.92, 32.7], [1.96, 3.8, 32.56], [3.7, 3.85, 32.38], [3.89, 4.14, 30.73], [0.19, 5.7, 50.45], [0.37, 5.69, 48.79], [2.1, 5.7, 48.58], [0.07, 7.55, 48.26], [0.08, 5.7, 46.43], [1.97, 7.55, 46.14], [3.7, 7.55, 45.92], [3.86, 7.55, 44.25], [1.91, 5.7, 43.66], [1.74, 5.69, 42.0], [0.01, 5.66, 41.78], [2.04, 7.54, 41.48], [2.04, 5.69, 39.66], [0.15, 7.57, 39.36], [2.34, 7.53, 39.14], [2.17, 7.51, 37.47], [0.22, 5.66, 36.88], [0.39, 5.65, 35.22], [2.12, 5.68, 35.0], [0.09, 7.56, 34.6], [0.07, 5.67, 33.0], [1.96, 7.53, 32.56], [3.68, 7.49, 32.43], [3.91, 7.09, 30.75], [0.19, 9.4, 50.45], [0.37, 9.4, 48.79], [2.1, 9.41, 48.58], [0.07, 0.14, 48.26], [0.08, 9.41, 46.43], [1.97, 0.14, 46.14], [3.7, 0.14, 45.92], [3.86, 0.14, 44.25], [1.91, 9.41, 43.66], [1.74, 9.4, 42.0], [0.01, 9.37, 41.78], [2.04, 0.13, 41.48], [2.04, 9.4, 39.66], [0.15, 0.16, 39.36], [2.34, 0.11, 39.14], [2.17, 0.1, 37.47], [0.22, 9.37, 36.88], [0.37, 9.39, 35.22], [2.1, 9.39, 34.95], [0.08, 0.09, 34.61], [0.08, 9.39, 32.62], [1.97, 0.09, 32.35], [3.69, 0.13, 32.17], [3.88, 0.29, 30.45]], "relaxed_positions_A": [[1.96, 4.55, 7.88], [0.0, 0.17, 7.15], [0.01, 1.43, 9.27], [1.96, 2.78, 9.42], [1.96, 4.15, 11.37], [0.0, 0.04, 11.31], [0.0, 1.44, 13.3], [1.96, 2.78, 13.3], [1.96, 4.12, 15.25], [0.0, 0.0, 15.25], [0.0, 1.44, 17.21], [1.96, 2.78, 17.21], [1.96, 4.12, 19.16], [0.0, 0.0, 19.16], [0.0, 1.44, 21.12], [1.96, 2.78, 21.12], [1.96, 4.12, 23.08], [0.0, 0.0, 23.08], [3.91, 1.5, 25.01], [1.96, 2.83, 25.04], [1.95, 4.06, 27.12], [3.91, 11.09, 26.86], [3.9, 1.34, 28.86], [1.95, 2.57, 28.94], [1.96, 10.11, 7.88], [0.0, 5.73, 7.15], [0.01, 7.0, 9.27], [1.96, 8.34, 9.42], [1.96, 9.71, 11.37], [0.0, 5.6, 11.31], [0.0, 7.0, 13.3], [1.96, 8.34, 13.3], [1.96, 9.68, 15.25], [0.0, 5.56, 15.25], [0.0, 7.0, 17.21], [1.96, 8.34, 17.21], [1.96, 9.68, 19.16], [0.0, 5.56, 19.16], [0.0, 7.0, 21.12], [1.96, 8.34, 21.12], [1.96, 9.68, 23.08], [0.0, 5.56, 23.08], [3.91, 6.92, 25.11], [1.96, 8.28, 24.99], [1.96, 9.66, 26.91], [3.91, 5.54, 27.16], [0.0, 7.43, 28.75], [1.96, 8.68, 28.97], [0.18, 1.93, 50.4], [0.35, 1.93, 48.74], [2.09, 1.93, 48.53], [0.06, 3.79, 48.21], [0.06, 1.93, 46.38], [1.95, 3.79, 46.09], [3.68, 3.79, 45.86], [3.85, 3.79, 44.2], [1.9, 1.94, 43.61], [1.73, 1.93, 41.94], [-0.0, 1.9, 41.73], [2.03, 3.77, 41.42], [2.03, 1.92, 39.6], [0.14, 3.81, 39.3], [2.32, 3.76, 39.08], [2.15, 3.75, 37.42], [0.21, 1.9, 36.82], [0.39, 1.89, 35.16], [2.12, 1.86, 34.95], [0.12, 3.73, 34.68], [0.05, 1.88, 32.83], [1.97, 3.72, 32.53], [3.75, 3.78, 32.34], [3.89, 4.01, 30.69], [0.18, 5.64, 50.4], [0.35, 5.64, 48.74], [2.09, 5.64, 48.53], [0.06, 7.49, 48.21], [0.06, 5.64, 46.38], [1.95, 7.49, 46.09], [3.68, 7.5, 45.86], [3.85, 7.5, 44.2], [1.9, 5.64, 43.61], [1.73, 5.64, 41.94], [-0.0, 5.61, 41.73], [2.03, 7.48, 41.42], [2.03, 5.63, 39.6], [0.14, 7.52, 39.3], [2.32, 7.47, 39.08], [2.15, 7.46, 37.42], [0.21, 5.6, 36.82], [0.41, 5.6, 35.16], [2.13, 5.62, 34.98], [0.11, 7.49, 34.6], [0.03, 5.59, 32.98], [2.0, 7.48, 32.5], [3.78, 7.42, 32.37], [3.93, 7.01, 30.7], [0.18, 9.35, 50.4], [0.35, 9.34, 48.74], [2.09, 9.35, 48.53], [0.06, 0.08, 48.21], [0.06, 9.35, 46.38], [1.95, 0.08, 46.09], [3.68, 0.08, 45.86], [3.85, 0.08, 44.2], [1.9, 9.35, 43.61], [1.73, 9.34, 41.94], [-0.0, 9.31, 41.73], [2.03, 0.07, 41.42], [2.03, 9.34, 39.6], [0.14, 0.1, 39.3], [2.32, 0.05, 39.08], [2.15, 0.04, 37.42], [0.21, 9.31, 36.82], [0.38, 9.33, 35.16], [2.12, 9.33, 34.94], [0.09, 0.03, 34.56], [0.06, 9.34, 32.69], [1.99, 0.05, 32.37], [3.74, 0.07, 32.25], [3.91, 0.26, 30.52]], "largest_force_eV_per_A": 0.046}, "notes_on_the_results": {"warnings": ["In r²SCAN's narrower gaps the two crystals' bands overlap, so charge that passes between them may make the offsets too small."]}, "run_times": ["structure search with the learned potential PET-MAD and D3 (120 atoms): 365 s on 16 vCPUs (AMD EPYC).", "r²SCAN+rVV10 potentials and edges of a bulk crystal in our DFT code, 2 runs (4 to 16 atoms): 6 to 7 s each on 16 vCPUs (AMD EPYC, Intel Xeon).", "HSE06 band edges of a bulk crystal in our DFT code, 2 runs (4 to 16 atoms): 6 to 13 s each on 16 vCPUs (AMD EPYC, Intel Xeon).", "r²SCAN+rVV10 relaxation of a slab in our DFT code, 5 runs (48 to 120 atoms): 28 to 839 s each on 16 vCPUs (AMD EPYC).", "r²SCAN+rVV10 single point of a slab in our DFT code, 5 runs (48 to 120 atoms): 29 to 161 s each on 16 vCPUs (AMD EPYC, Intel Xeon)."]}